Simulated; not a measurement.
{"formula": "FrCuF3", "space_group": "I4/mcm", "property": "Bader charges", "method": {"name": "r²SCAN, with Bader's analysis of the density", "program": "our DFT code", "known_error": "In our tests on over 100 crystals, our DFT code's and VASP's mean charges of an element differed by 0.01 e in the median, and by about 0.3 e at most, in perchlorates, where our DFT code's match a calculation with all the electrons."}, "notes": ["A Bader charge is not an oxidation state: in a salt it's usually smaller, and in an alloy it also counts how the atoms share the space.", "Our own script averages the atoms' charges, and gives any maximum of the density on a bond between two like atoms of a non-metal or metalloid to those atoms.", "The values leave out spin–orbit coupling.", "The remaining notes are on the crystal's structure and ground state.", "Nearly all the compounds of Fr from which the hull is built are copies of like elements' compounds, so a missing competing phase is likelier than usual.", "r²SCAN can choose the wrong magnetic order, or give one to a crystal that really has none."], "caution": "The crystal's structure or ground state is in some doubt; see the notes after the results.", "values": {"mean_charges_e": {"Fr": 0.94, "Cu": 1.35, "F": -0.76}, "mean_basin_volumes_Å3": {"Fr": 34.0, "Cu": 11.0, "F": 14.2}}, "structure": {"cell": {"a": 6.67, "c": 7.887}, "sites": [["Fr", "4a", 0, 0, 0.25], ["Cu", "4d", 0, 0.5, 0], ["F", "4b", 0, 0.5, 0.25], ["F", "8h", 0.1952, 0.6952, 0]], "relaxed_in": "r²SCAN", "starting_structure": "a guess, made by putting other elements into another crystal's structure, with its cell estimated from like compounds, by learned potentials and a fit to DFT's volumes"}, "ground_state": {"method": "r²SCAN", "program": "our DFT code", "energy_above_hull_meV_per_atom": 9, "magnetic_order": "antiferromagnetic"}, "notes_on_the_results": {"notes": ["The remaining notes are on the crystal's structure and ground state.", "Without a U, the gap in r²SCAN of a compound with moments on an open d shell can be several times too narrow."]}, "run_times": {"this_property": ["Our DFT code, r²SCAN single point with Bader charges (20 atoms, 108 k-points, spin-polarised): 13 s on 16 vCPUs (AMD EPYC)."]}}